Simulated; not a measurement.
{"formula": "Mn7B3", "space_group": "P6_3mc", "property": "Bader charges", "method": {"name": "r²SCAN, with Bader's analysis of the density", "program": "our DFT code", "known_error": "In our tests on over 100 crystals, our DFT code's and VASP's mean charges of an element differed by 0.01 e in the median, and by about 0.3 e at most, in perchlorates, where our DFT code's match a calculation with all the electrons."}, "notes": ["Sites are numbered by element in the order of the structure's list, and are given only where an element's atoms differ by 0.05 e or more.", "A range is over the atoms of one site, which the magnetic order or its distortion makes unlike.", "A Bader charge is not an oxidation state: in a salt it's usually smaller, and in an alloy it also counts how the atoms share the space.", "Our own script averages the atoms' charges, and gives any maximum of the density on a bond between two like atoms of a non-metal or metalloid to those atoms.", "Electrons between the atoms, as in an electride, count as an atom's unless the density has a maximum there.", "The remaining notes are on the crystal's structure and ground state.", "r²SCAN can give a metal moments that are too large, or that the real one lacks, and can choose the wrong order."], "caution": "The crystal's structure or ground state is in some doubt; see the notes after the results.", "values": {"mean_charges_e": {"Mn": 0.47, "B": -1.1}, "charges_of_unlike_sites_e": {"Mn1": 0.43, "Mn2": 0.53, "Mn3": {"from": 0.4, "to": 0.45}, "B": {"from": -1.13, "to": -1.07}}, "mean_basin_volumes_Å3": {"Mn": 10.7, "B": 10.0}}, "structure": {"cell": {"a": 7.388, "c": 4.427}, "sites": [["Mn", "2b", "1/3", "2/3", 0], ["Mn", "6c", 0.1294, 0.8706, 0.2267], ["Mn", "6c", 0.4593, 0.5407, 0.4995], ["B", "6c", 0.1834, 0.8166, 0.7654]], "relaxed_in": "r²SCAN", "starting_structure": "a guess, made by putting other elements into another crystal's structure, and relaxing or resizing it with learned potentials"}, "ground_state": {"method": "r²SCAN", "program": "our DFT code", "energy_above_hull_meV_per_atom": 105, "magnetic_order": "ferrimagnetic"}, "notes_on_the_results": {"notes": ["The remaining notes are on the crystal's structure and ground state.", "In its magnetic order, a distortion shifts atoms by up to 0.06 Å, which is averaged out in the structure that is given."]}, "run_times": {"this_property": ["Our DFT code, r²SCAN single point with Bader charges (20 atoms, 528 k-points, spin-polarised): 1.7 min on 16 vCPUs (Intel Xeon)."]}}